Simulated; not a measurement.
{"material": "Pm-3m FeNi₃(100) on I4₁/a ZrGeO₄(001)", "family": "metals on semiconductors and insulators", "design": {"substrate": "ZrGeO4", "film": "FeNi3", "fit": 1}, "method": "One abrupt interface between two stoichiometric slabs in vacuum, at 0 K, with the film strained to the substrate. Indices are on the axes of each space group's standard setting. Each crystal was relaxed beforehand in r²SCAN+rVV10 in VASP. The learned potential PET-MAD ranked its faces and endings, and with D3 chose the arrangement, and but for magnetic metals and some other magnets set the film's thinning and inner displacements and each slab's far face, which DFT holds as they are. r²SCAN+rVV10 in our DFT code (PAW, 480 eV, dipole correction) relaxed up to 6 Å on each side of the interface, and the same atoms of each slab alone, for up to three pairs of endings. The values are those of the pair with the highest work of separation less the cost of its two cuts, which is the potential's less what the bare slabs gain in DFT. Band edges are those of the unstrained bulk crystals in HSE06, plus any spin–orbit shift from r²SCAN in VASP, lined up by the atoms' potentials in each slab's middle, and followed to the interface along any field there.", "check_against_measurements": {"summary": "The barriers were compared with published measurements on 249 pairs, whatever face was measured and with a pair's two barriers related by its measured gap, and were 0.45 eV off for electrons and 0.53 for holes (root mean square), with the largest misses on wide gaps. Their differences between two substrates under one metal beat predicting none, though for electrons only narrowly without the gaps of over 5 eV, but those between two metals on one substrate didn't: they were 0.44 eV off against 0.38, though 70% of those measured at 0.2 eV or more had the right sign. The works were compared with those of 62 pairs, mostly from liquid drops on ceramics or glass and then raised by 28% (the median by which the solid metals' calculated surface energies exceed their liquids' measured surface tensions), and were 0.76 J/m² too high on average, most of all on nitrides, SiC and diamond, and their differences were worse than predicting none (1.04 against 0.54 J/m²). The dipole is unchecked. Where two metals' barriers were calculated to differ by 0.65 eV or more, the measured difference was typically a third of that, so a ranking of metals is the calculation's, and may not hold in real contacts. The 25 electron barriers that were calculated at 0.6 eV or less, with 1.5 eV or more for holes, were 0.5 eV too low on average. About a fifth of the library was added after this comparison: most of its magnets, ordered alloys and semimetals, every crystal of over 24 atoms, and those with Pr, Nd or a noble gas. Eleven electron barriers with those metals, seven of them Cr's, were then 0.77 eV off, or 0.43 without Cr on BN, which was 2.2 eV too low. Three more were stopped unfinished.", "properties": {"electron barrier": {"bar": "missed, with an error in a change of substrate of 0.63 eV, against a bar of 0.40 and 1.31 for predicting no change", "least_change_taken_as_resolved": "0.65 eV"}, "hole barrier": {"bar": "missed, with an error in a change of substrate of 0.80 eV, against a bar of 0.40 and 1.71 for predicting no change", "least_change_taken_as_resolved": "0.8 eV"}}, "failed": {"a barrier's change between two metals on one substrate": "an error of 0.44 eV, against a bar of 0.40 and 0.38 for predicting no change", "work of separation": "an error in a change of 1.04 J/m², against a bar of 0.45 and 0.54 for predicting no change"}}, "known_limit": "Against measurements of liquid metals on crystals with a gap, this method's works of separation did worse than predicting no change. They are those of ideal, clean faces, and can be many times the measured ones, above all on diamond, SiC and nitrides. Our DFT code often warns that a k-mesh, which is shifted off Γ, lacks the crystal's symmetry. For 107 bulk crystals with that warning, the HSE06 gaps were within 0.1 eV of VASP's. Its effect on the slabs is untested.", "warnings": ["Nothing tests how far the two crystals would react in time, or whether this interface could be grown. Other faces, endings or oxygen contents can give very different values."], "substrate": {"formula": "ZrGeO4", "space_group": "I4_1/a", "lattice_lengths_A": [4.869, 4.869, 10.553], "face": "(001)", "cells_in_the_ending": 1, "outer_planes_before_relaxing": "O₂, ZrGe at 0.9 Å, O₂ at 1.7 Å, O₂ at 2.6 Å", "on_the_relaxed_bare_face": "each element's outermost atom lies at a depth of 0.0 Å for O, 0.7 Å for Ge and 1.0 Å for Zr", "hse06_gap_eV": 5.82, "r2scan_rvv10_gap_without_spin_orbit_coupling_eV": 4.63, "spin_orbit_coupling_included": true, "bare_ionisation_energy_eV": 8.82, "bare_electron_affinity_eV": 3.0}, "film": {"formula": "FeNi3", "space_group": "Pm-3m", "lattice_lengths_A": [3.505, 3.505, 3.505], "face": "(100)", "cells_in_the_ending": 1, "outer_planes_before_relaxing": "FeNi, Ni₂ at 1.8 Å", "on_the_relaxed_bare_face": "each element's outermost atom lies at a depth of 0.0 Å for Fe and 0.1 Å for Ni", "note": "The lattice lengths are the unstrained crystal's, and the bare levels the strained film's.", "bare_work_function_eV": 4.91}, "fit": "2 cells of FeNi₃(100) on 1 of ZrGeO₄(001), with [01-1] along [100], in 23.7 Å² and 74 atoms; the film is strained by −1.8% and −1.8% in the plane and +1.9% along its normal", "values": {"electron_barrier_eV": 1.32, "hole_barrier_eV": 4.5, "work_of_separation_J_per_m2": 1.64, "shortest_distance_across_A": 1.94, "interface_dipole_eV": 0.59}, "standard_errors": {}, "definitions": {"electron_barrier_eV": "The substrate's conduction edge less the Fermi level.", "hole_barrier_eV": "The Fermi level less the substrate's valence edge.", "work_of_separation_J_per_m2": "The energy to part the interface into two relaxed slabs, with the film still strained.", "shortest_distance_across_A": "The shortest distance between an atom of the substrate and one of the film.", "interface_dipole_eV": "How far joining raises the film's levels against the substrate's, from where a common vacuum level puts them."}, "search": ["the learned potential PET-MAD, with D3's dispersion, relaxed 32 placings of 2 pairs of endings, and has a work of separation of 2.51 J/m² for this one", "ZrGeO₄ ends, before relaxing and in one cell of its face, in O₂, ZrGe at 0.9 Å, O₂ at 1.7 Å, O₂ at 2.6 Å", "FeNi₃ ends, before relaxing and in one cell of its face, in FeNi, Ni₂ at 1.8 Å", "the potential has no spin, and was given Cr in place of Fe", "in the search, ferromagnetic FeNi₃ kept its bulk's structure throughout"], "other_endings": ["in the same DFT with FeNi₃ ending in Ni₂, FeNi at 1.8 Å, which ranks 0.18 J/m² behind: electron barrier 1.35 eV, hole barrier 4.47 eV, dipole +0.52 eV and work of separation 1.47 J/m², with a bare work function of 4.86 eV for FeNi₃ and Ni–O nearest across (its joined cell's furthest atom, of Ni, moved 0.12 Å)"], "bonding": "shortest distance across 1.94 Å (Fe–O, the film's atom first); contacts within 1.17 times their covalent radii and 0.7 Å of both atoms' shortest: Fe–O 8.4 per nm² at 1.94 Å, Ni–Zr 8.4 per nm² at 3.41 Å", "structure": {"cell_A": [[4.869, 0.0, 0.0], [0.0, 4.869, 0.0], [0.0, 0.0, 46.08]], "symbols": "O O Zr Ge O O O O Zr Ge O O O O Zr Ge O O O O Zr Ge O O O O Zr Ge O O O O Zr Ge O O O O Zr Ge O O Ni Ni Fe Ni Ni Ni Fe Ni Ni Ni Fe Ni Ni Ni Fe Ni Ni Ni Fe Ni Ni Ni Fe Ni Ni Ni Fe Ni Ni Ni Fe Ni", "substrate_atoms": 42, "positions_from_the_learned_potential_A": [[3.82, 3.63, 7.08], [1.04, 1.23, 7.08], [2.43, 2.43, 8.04], [4.87, 4.87, 7.81], [3.62, 0.88, 8.75], [1.25, 3.98, 8.75], [1.32, 1.59, 9.78], [3.55, 3.28, 9.78], [2.43, 4.87, 10.6], [4.87, 2.43, 10.6], [0.84, 3.74, 11.46], [4.03, 1.13, 11.46], [1.59, 1.14, 12.38], [3.27, 3.73, 12.38], [0.0, 0.0, 13.25], [2.43, 2.43, 13.25], [1.14, 3.27, 14.11], [3.73, 1.59, 14.11], [3.73, 4.03, 15.02], [1.14, 0.84, 15.02], [0.0, 2.43, 15.88], [2.43, 0.0, 15.88], [3.27, 1.3, 16.75], [1.59, 3.57, 16.75], [4.03, 3.57, 17.65], [0.84, 1.3, 17.65], [2.43, 2.43, 18.52], [0.0, 0.0, 18.52], [3.57, 0.84, 19.39], [1.3, 4.03, 19.39], [1.31, 1.59, 20.32], [3.56, 3.28, 20.32], [2.44, 0.0, 21.13], [0.0, 2.44, 21.14], [0.86, 3.71, 22.04], [4.01, 1.16, 22.04], [1.57, 1.12, 22.97], [3.3, 3.75, 22.97], [0.0, 4.87, 23.79], [2.44, 2.43, 23.75], [1.18, 3.35, 24.61], [3.7, 1.52, 24.61], [2.43, 2.43, 39.0], [0.0, 2.43, 39.0], [1.22, 3.65, 37.21], [1.22, 1.21, 37.21], [2.43, 2.43, 35.43], [0.0, 2.43, 35.43], [1.22, 3.65, 33.64], [1.22, 1.21, 33.64], [2.43, 2.43, 31.86], [0.0, 2.43, 31.86], [1.22, 3.65, 30.07], [1.22, 1.21, 30.07], [2.43, 2.43, 28.28], [0.0, 2.43, 28.28], [1.22, 3.65, 26.5], [1.22, 1.21, 26.5], [0.0, 4.87, 39.0], [2.43, 4.87, 39.0], [3.65, 1.21, 37.21], [3.65, 3.65, 37.21], [0.0, 4.87, 35.43], [2.43, 4.87, 35.43], [3.65, 1.21, 33.64], [3.65, 3.65, 33.64], [0.0, 4.87, 31.86], [2.43, 4.87, 31.86], [3.65, 1.21, 30.07], [3.65, 3.65, 30.07], [0.0, 4.87, 28.28], [2.43, 4.87, 28.28], [3.65, 1.21, 26.5], [3.65, 3.65, 26.5]], "relaxed_positions_A": [[3.82, 3.63, 7.08], [1.04, 1.23, 7.08], [2.43, 2.43, 8.04], [4.87, 4.87, 7.81], [3.62, 0.88, 8.75], [1.25, 3.98, 8.75], [1.32, 1.59, 9.78], [3.55, 3.28, 9.78], [2.43, 4.87, 10.6], [4.87, 2.43, 10.6], [0.84, 3.74, 11.46], [4.03, 1.13, 11.46], [1.59, 1.14, 12.38], [3.27, 3.73, 12.38], [0.0, 0.0, 13.25], [2.43, 2.43, 13.25], [1.14, 3.27, 14.11], [3.73, 1.59, 14.11], [3.73, 4.03, 15.02], [1.14, 0.84, 15.02], [0.0, 2.43, 15.88], [2.43, 0.0, 15.88], [3.27, 1.3, 16.75], [1.59, 3.57, 16.75], [4.03, 3.57, 17.65], [0.84, 1.3, 17.65], [2.43, 2.43, 18.52], [0.0, 0.0, 18.52], [3.57, 0.84, 19.39], [1.3, 4.03, 19.39], [1.3, 1.59, 20.29], [3.57, 3.28, 20.29], [2.44, 0.0, 21.15], [0.0, 2.44, 21.14], [0.86, 3.72, 21.99], [4.01, 1.15, 21.99], [1.56, 1.13, 22.94], [3.31, 3.74, 22.94], [0.0, 4.87, 23.76], [2.44, 2.43, 23.76], [1.18, 3.35, 24.57], [3.7, 1.52, 24.57], [2.43, 2.43, 39.09], [0.0, 2.43, 39.09], [1.22, 3.65, 37.3], [1.22, 1.21, 37.3], [2.43, 2.43, 35.52], [0.0, 2.43, 35.52], [1.22, 3.65, 33.73], [1.22, 1.21, 33.73], [2.43, 2.43, 31.94], [0.0, 2.43, 31.94], [1.22, 3.65, 30.15], [1.22, 1.22, 30.17], [2.43, 2.43, 28.37], [0.0, 2.43, 28.38], [1.21, 3.66, 26.49], [1.22, 1.19, 26.71], [0.0, 4.87, 39.09], [2.43, 4.87, 39.09], [3.65, 1.21, 37.3], [3.65, 3.65, 37.3], [0.0, 4.87, 35.52], [2.43, 4.87, 35.52], [3.65, 1.21, 33.73], [3.65, 3.65, 33.73], [0.0, 4.87, 31.94], [2.43, 4.87, 31.94], [3.65, 1.22, 30.15], [3.65, 3.65, 30.17], [0.0, 4.87, 28.39], [2.43, 4.87, 28.4], [3.66, 1.21, 26.49], [3.65, 3.68, 26.71]], "largest_force_eV_per_A": 0.052}, "run_times": ["structure search with the learned potential PET-MAD and D3 (74 atoms): 167 s on 16 vCPUs (AMD EPYC).", "r²SCAN+rVV10 potentials and edges of a bulk crystal in our DFT code (12 atoms): 6 s on 16 vCPUs (AMD EPYC).", "HSE06 band edges of a bulk crystal in our DFT code (12 atoms): 14 s on 16 vCPUs (AMD EPYC).", "r²SCAN+rVV10 relaxation of a slab in our DFT code, 5 runs (32 to 74 atoms): 34 to 670 s each on 16 vCPUs (AMD EPYC).", "r²SCAN+rVV10 single point of a slab in our DFT code, 2 runs (74 atoms): 266 to 294 s each on 60 vCPUs (Intel Xeon).", "r²SCAN+rVV10 single point of a slab in our DFT code, 3 runs (32 to 42 atoms): 37 to 156 s each on 16 vCPUs (AMD EPYC)."]}